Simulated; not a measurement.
{"material": "Pnma Tl₂BeF₄(011) on Pnma CuSbS₂(001)", "family": "junctions of semiconductors and insulators", "design": {"substrate": "CuSbS2", "film": "Tl2BeF4", "fit": 1}, "method": "One abrupt interface between two stoichiometric slabs in vacuum, at 0 K, with the film strained to the substrate. Indices are on the axes of each space group's standard setting. Each crystal was relaxed beforehand in r²SCAN+rVV10 in VASP. The learned potential PET-MAD ranked its faces and endings, and with D3 chose the arrangement, and but for magnetic metals and some other magnets set the film's thinning and inner displacements and each slab's far face, which DFT holds as they are. r²SCAN+rVV10 in our DFT code (PAW, 480 eV, dipole correction) relaxed up to 6 Å on each side of the interface, and the same atoms of each slab alone, for up to three pairs of endings. The values are those of the pair with the highest work of separation less the cost of its two cuts, which is the potential's less what the bare slabs gain in DFT. Band edges are those of the unstrained bulk crystals in HSE06, plus any spin–orbit shift from r²SCAN in VASP, lined up by the atoms' potentials in each slab's middle, and followed to the interface along any field there.", "check_against_measurements": {"summary": "The valence offsets were compared with published measurements on 103 pairs, whatever face was measured, and the conduction offsets on 40, many of them derived from measured gaps. They were 0.91 and 0.93 eV off (root mean square). Half of the valence offsets were within 0.38 eV, but 19 missed by over 1 eV, and the worst by 3.9 eV. Sorted afterwards, those with a face that is said to be made neutral by a partly filled plane, or with a warning of a field, did no better than predicting no change, and those with a gap of over 6 eV were about 1.2 eV off. The work and the dipole are unchecked. About a fifth of the library was added after this comparison: most of its magnets, ordered alloys and semimetals, every crystal of over 24 atoms, and those with Pr, Nd or a noble gas.", "properties": {"valence offset": {"bar": "missed, with a mean error in a change of 0.92 eV, against a bar of 0.35 and 1.76 for predicting no change", "least_change_taken_as_resolved": "0.95 eV"}, "conduction offset": {"bar": "missed, with a mean error in a change of 0.70 eV, against a bar of 0.35 and 1.42 for predicting no change", "least_change_taken_as_resolved": "0.95 eV"}}}, "warnings": ["Only those faces of Tl₂BeF₄ that have small cells were tried, so it may have one of lower energy.", "Nothing tests how far the two crystals would react in time, or whether this interface could be grown. Other faces, endings or oxygen contents can give very different values."], "substrate": {"formula": "CuSbS2", "space_group": "Pnma", "lattice_lengths_A": [6.042, 3.769, 14.415], "face": "(001)", "cells_in_the_ending": 1, "outer_planes_before_relaxing": "CuS, S at 1.2 Å, Sb at 1.7 Å", "on_the_relaxed_bare_face": "each element's outermost atom lies at a depth of 0.0 Å for S, 0.6 Å for Cu and 1.6 Å for Sb", "hse06_gap_eV": 1.64, "r2scan_rvv10_gap_without_spin_orbit_coupling_eV": 1.0, "spin_orbit_coupling_included": true, "bare_ionisation_energy_eV": 5.86, "bare_electron_affinity_eV": 4.22}, "film": {"formula": "Tl2BeF4", "space_group": "Pnma", "lattice_lengths_A": [7.598, 5.732, 10.187], "face": "(011)", "cells_in_the_ending": 1, "outer_planes_before_relaxing": "Tl₂, F₄ at 0.6 Å, Tl₂Be₂F₄ at 1.4 Å, Tl₂Be₂F₄ at 3.0 Å", "on_the_relaxed_bare_face": "each element's outermost atom lies at a depth of 0.0 Å for Tl, 0.8 Å for F and 1.6 Å for Be", "note": "The lattice lengths are the unstrained crystal's, and the bare levels the strained film's.", "hse06_gap_eV": 5.07, "r2scan_rvv10_gap_without_spin_orbit_coupling_eV": 4.61, "spin_orbit_coupling_included": true, "bare_ionisation_energy_eV": 6.88, "bare_electron_affinity_eV": 1.81}, "fit": "1 cell of Tl₂BeF₄(011) on 4 of CuSbS₂(001), with [100] along [010], in 91.1 Å² and 240 atoms; the film is strained by +3.4% and −0.8% in the plane and −1.2% along its normal", "values": {"valence_offset_eV": -1.53, "conduction_offset_eV": 1.9, "work_of_separation_J_per_m2": 0.33, "shortest_distance_across_A": 2.19, "interface_dipole_eV": -0.51, "alignment": "straddling (type I), with the lower conduction edge in CuSbS₂ and the higher valence edge in CuSbS₂"}, "standard_errors": {"valence_offset_eV": 0.12, "conduction_offset_eV": 0.12, "interface_dipole_eV": 0.25, "shortest_distance_across_A": 0.35}, "definitions": {"valence_offset_eV": "The film's valence edge less the substrate's.", "conduction_offset_eV": "The film's conduction edge less the substrate's.", "work_of_separation_J_per_m2": "The energy to part the interface into two relaxed slabs, with the film still strained.", "shortest_distance_across_A": "The shortest distance between an atom of the substrate and one of the film.", "interface_dipole_eV": "How far joining raises the film's levels against the substrate's, from where a common vacuum level puts them.", "standard_errors": "Rough allowances for tied endings, a field in a slab, charge in r²SCAN's bands or a semimetal's gap on the k-mesh. They aren't statistical, and leave out the method's own error."}, "search": ["the learned potential PET-MAD, with D3's dispersion, relaxed 96 placings of 6 pairs of endings, and has a work of separation of 0.32 J/m² for this one", "CuSbS₂ ends, before relaxing and in one cell of its face, in CuS, S at 1.2 Å, Sb at 1.7 Å", "Tl₂BeF₄ ends, before relaxing and in one cell of its face, in Tl₂, F₄ at 0.6 Å, Tl₂Be₂F₄ at 1.4 Å, Tl₂Be₂F₄ at 3.0 Å"], "other_endings": ["in the same DFT with CuSbS₂ ending in Sb, S at 0.5 Å, CuS at 1.6 Å, which ranks 0.00 J/m² behind: valence offset −1.78 eV, conduction offset +1.65 eV, dipole −0.01 eV and work of separation 0.32 J/m², with a bare ionisation energy of 5.11 eV for CuSbS₂ and F–Sb nearest across (its joined cell's furthest atom, of Tl, moved 0.31 Å)", "in the same DFT with CuSbS₂ ending in Sb, S at 0.5 Å, CuS at 1.6 Å and Tl₂BeF₄ ending in Tl, Tl at 0.6 Å, F₄ at 1.2 Å, Tl₂Be₂F₄ at 2.0 Å (the cut goes through a plane of Tl₂, and leaves it partly filled, with Tl), which ranks 0.05 J/m² behind: valence offset −1.80 eV, conduction offset +1.62 eV, dipole −0.03 eV and work of separation 0.30 J/m², with a bare ionisation energy of 5.11 eV for CuSbS₂, a bare ionisation energy of 6.89 eV for Tl₂BeF₄ and F–Sb nearest across (its joined cell's furthest atom, of F, moved 0.65 Å)", "another pair of endings ties with the first, in this ranking or in the potential's alone, so its values could have come first"], "bonding": "shortest distance across 2.19 Å (F–Cu, the film's atom first); contacts within 1.17 times their covalent radii and 0.7 Å of both atoms' shortest: F–Cu 1.1 per nm² at 2.19 Å, Tl–Cu 2.2 per nm² at 2.82–2.99 Å", "structure": {"cell_A": [[7.538, 0.0, 0.0], [0.0, 12.085, 0.0], [0.0, 0.0, 61.44]], "symbols": "S Cu S Sb Sb S Cu S S Cu S Sb Sb S Cu S S Cu S Sb Sb S Cu S S Cu S Sb Sb S Cu S S Cu S Sb Sb S Cu S S Cu S Sb Sb S Cu S S Cu S Sb Sb S Cu S S Cu S Sb Sb S Cu S S Cu S Sb Sb S Cu S S Cu S Sb Sb S Cu S S Cu S Sb Sb S Cu S S Cu S Sb Sb S Cu S S Cu S Sb Sb S Cu S S Cu S Sb Sb S Cu S S Cu S Sb Sb S Cu S S Cu S Sb Sb S Cu S Tl Tl F F F F Be Be F F Tl Tl F F F F Tl Tl F F Be Be F F F F Tl Tl Tl Tl F F F F Be Be F F Tl Tl F F F F Tl Tl F F Be Be F F F F Tl Tl Tl Tl F F F F Be Be F F Tl Tl F F F F Tl Tl F F Be Be F F F F Tl Tl Tl Tl F F F F Be Be F F Tl Tl F F F F Tl Tl F F Be Be F F F F Tl Tl", "substrate_atoms": 128, "positions_from_the_learned_potential_A": [[0.94, 2.34, 6.6], [0.94, 4.45, 7.27], [2.83, 5.47, 7.7], [2.83, 1.81, 8.25], [0.94, 4.44, 10.23], [0.94, 0.79, 10.69], [2.83, 1.51, 11.75], [2.83, 3.78, 11.84], [2.83, 0.76, 13.91], [2.83, 4.53, 13.99], [0.94, 3.77, 15.08], [0.94, 1.37, 15.56], [2.83, 4.67, 17.39], [2.83, 2.27, 17.88], [0.94, 1.52, 18.96], [0.94, 5.28, 19.05], [0.94, 2.26, 21.11], [0.94, 4.54, 21.2], [2.83, 5.29, 22.28], [2.83, 1.65, 22.77], [0.94, 4.39, 24.6], [0.94, 0.75, 25.09], [2.83, 1.51, 26.17], [2.83, 3.78, 26.26], [2.83, 0.76, 28.32], [2.83, 4.53, 28.41], [0.94, 3.8, 29.47], [0.95, 1.42, 29.99], [2.84, 4.82, 31.88], [2.8, 2.42, 32.36], [1.09, 1.51, 33.54], [0.98, 5.38, 33.55], [0.94, 8.39, 6.6], [0.94, 10.49, 7.27], [2.83, 11.51, 7.7], [2.83, 7.85, 8.25], [0.94, 10.48, 10.23], [0.94, 6.83, 10.69], [2.83, 7.55, 11.75], [2.83, 9.82, 11.84], [2.83, 6.8, 13.91], [2.83, 10.57, 13.99], [0.94, 9.82, 15.08], [0.94, 7.41, 15.56], [2.83, 10.71, 17.39], [2.83, 8.31, 17.88], [0.94, 7.56, 18.96], [0.94, 11.33, 19.05], [0.94, 8.31, 21.11], [0.94, 10.58, 21.2], [2.83, 11.33, 22.28], [2.83, 7.69, 22.77], [0.94, 10.43, 24.6], [0.94, 6.79, 25.09], [2.83, 7.55, 26.17], [2.83, 9.82, 26.26], [2.83, 6.8, 28.32], [2.83, 10.57, 28.41], [0.94, 9.84, 29.48], [0.95, 7.44, 29.93], [2.79, 10.89, 31.87], [2.8, 8.51, 32.41], [0.9, 7.51, 32.93], [0.86, 11.37, 33.45], [4.71, 2.34, 6.6], [4.71, 4.45, 7.27], [6.6, 5.47, 7.7], [6.6, 1.81, 8.25], [4.71, 4.44, 10.23], [4.71, 0.79, 10.69], [6.6, 1.51, 11.75], [6.6, 3.78, 11.84], [6.6, 0.76, 13.91], [6.6, 4.53, 13.99], [4.71, 3.77, 15.08], [4.71, 1.37, 15.56], [6.6, 4.67, 17.39], [6.6, 2.27, 17.88], [4.71, 1.52, 18.96], [4.71, 5.28, 19.05], [4.71, 2.26, 21.11], [4.71, 4.54, 21.2], [6.6, 5.29, 22.28], [6.6, 1.65, 22.77], [4.71, 4.39, 24.6], [4.71, 0.75, 25.09], [6.6, 1.51, 26.17], [6.6, 3.78, 26.26], [6.6, 0.76, 28.32], [6.6, 4.53, 28.41], [4.72, 3.8, 29.49], [4.72, 1.4, 29.9], [6.67, 4.76, 31.91], [6.77, 2.42, 32.61], [4.78, 1.5, 32.81], [4.75, 5.41, 33.5], [4.71, 8.39, 6.6], [4.71, 10.49, 7.27], [6.6, 11.51, 7.7], [6.6, 7.85, 8.25], [4.71, 10.48, 10.23], [4.71, 6.83, 10.69], [6.6, 7.55, 11.75], [6.6, 9.82, 11.84], [6.6, 6.8, 13.91], [6.6, 10.57, 13.99], [4.71, 9.82, 15.08], [4.71, 7.41, 15.56], [6.6, 10.71, 17.39], [6.6, 8.31, 17.88], [4.71, 7.56, 18.96], [4.71, 11.33, 19.05], [4.71, 8.31, 21.11], [4.71, 10.58, 21.2], [6.6, 11.33, 22.28], [6.6, 7.69, 22.77], [4.71, 10.43, 24.6], [4.71, 6.79, 25.09], [6.6, 7.55, 26.17], [6.6, 9.82, 26.26], [6.6, 6.8, 28.32], [6.6, 10.57, 28.41], [4.7, 9.83, 29.46], [4.72, 7.44, 29.94], [6.54, 10.91, 31.8], [6.56, 8.51, 32.35], [4.68, 7.54, 32.94], [4.69, 11.44, 33.49], [4.88, 9.26, 54.84], [0.12, 3.21, 54.83], [5.92, 7.17, 53.79], [6.62, 1.12, 53.79], [5.66, 4.59, 53.98], [6.89, 10.63, 53.98], [6.29, 5.78, 53.21], [6.24, 11.82, 53.2], [0.3, 5.54, 53.17], [4.7, 11.58, 53.17], [2.04, 11.8, 53.24], [2.96, 5.75, 53.25], [2.84, 9.01, 53.28], [2.17, 2.97, 53.28], [6.81, 11.74, 51.75], [5.73, 5.7, 51.75], [7.14, 8.81, 51.7], [5.4, 2.77, 51.69], [0.57, 2.84, 51.3], [4.43, 8.88, 51.29], [2.05, 2.84, 51.74], [2.95, 8.88, 51.75], [2.8, 4.06, 51.09], [2.2, 10.09, 51.09], [2.73, 1.52, 51.27], [2.27, 7.56, 51.27], [4.53, 11.39, 50.23], [0.48, 5.36, 50.23], [4.32, 6.55, 49.63], [0.68, 0.51, 49.63], [5.77, 4.2, 49.04], [6.76, 10.24, 49.04], [5.85, 1.71, 49.0], [6.68, 7.76, 48.99], [6.36, 2.99, 48.26], [6.18, 9.03, 48.26], [0.37, 3.06, 48.22], [4.63, 9.11, 48.22], [1.84, 9.14, 48.2], [3.15, 3.1, 48.2], [2.02, 6.11, 48.03], [2.98, 0.06, 48.02], [6.75, 9.01, 46.81], [5.79, 2.97, 46.81], [6.92, 5.97, 46.64], [5.62, 12.02, 46.64], [0.87, 12.06, 46.62], [4.13, 6.02, 46.62], [2.41, 0.04, 46.58], [2.59, 6.09, 46.59], [2.91, 1.32, 45.85], [2.09, 7.37, 45.85], [3.0, 10.92, 45.8], [2.0, 4.88, 45.8], [4.48, 8.56, 45.25], [0.52, 2.51, 45.25], [4.29, 3.66, 44.66], [0.71, 9.7, 44.66], [5.77, 1.3, 44.1], [6.76, 7.34, 44.1], [5.85, 10.89, 44.06], [6.68, 4.85, 44.06], [6.36, 0.08, 43.32], [6.18, 6.13, 43.32], [0.37, 0.15, 43.28], [4.63, 6.2, 43.28], [1.84, 6.24, 43.27], [3.15, 0.19, 43.27], [2.02, 3.2, 43.09], [2.98, 9.24, 43.09], [6.75, 6.1, 41.88], [5.79, 0.06, 41.88], [6.92, 3.07, 41.71], [5.62, 9.11, 41.71], [0.87, 9.16, 41.69], [4.13, 3.11, 41.69], [2.41, 9.22, 41.65], [2.59, 3.18, 41.65], [2.91, 10.5, 40.92], [2.09, 4.46, 40.91], [3.0, 8.01, 40.86], [2.0, 1.97, 40.87], [4.46, 5.65, 40.29], [0.55, 11.73, 40.24], [4.16, 0.75, 39.65], [0.8, 6.8, 39.68], [5.98, 10.59, 38.87], [6.62, 4.42, 39.03], [5.97, 8.06, 39.05], [6.52, 1.88, 39.03], [6.55, 9.27, 38.26], [6.01, 3.18, 38.32], [0.55, 9.28, 38.31], [4.48, 3.25, 38.36], [1.65, 3.4, 38.12], [3.37, 9.38, 38.12], [1.69, 0.6, 37.94], [3.16, 6.49, 38.14], [6.52, 3.13, 36.85], [6.06, 9.15, 36.79], [6.7, 0.19, 36.63], [5.74, 6.29, 36.7], [0.99, 6.41, 36.87], [3.96, 0.54, 36.83], [2.53, 6.32, 36.71], [2.44, 0.33, 36.59], [3.09, 7.48, 35.87], [1.89, 1.42, 35.57], [2.98, 4.95, 36.16], [2.14, 10.98, 36.14], [4.28, 2.85, 35.46], [0.86, 8.83, 35.48]], "relaxed_positions_A": [[0.94, 2.34, 6.6], [0.94, 4.45, 7.27], [2.83, 5.47, 7.7], [2.83, 1.81, 8.25], [0.94, 4.44, 10.23], [0.94, 0.79, 10.69], [2.83, 1.51, 11.75], [2.83, 3.78, 11.84], [2.83, 0.76, 13.91], [2.83, 4.53, 13.99], [0.94, 3.77, 15.08], [0.94, 1.37, 15.56], [2.83, 4.67, 17.39], [2.83, 2.27, 17.88], [0.94, 1.52, 18.96], [0.94, 5.28, 19.05], [0.94, 2.26, 21.11], [0.94, 4.54, 21.2], [2.83, 5.29, 22.28], [2.83, 1.65, 22.77], [0.94, 4.39, 24.6], [0.94, 0.75, 25.09], [2.83, 1.51, 26.17], [2.83, 3.78, 26.26], [2.83, 0.76, 28.32], [2.83, 4.53, 28.41], [0.94, 3.82, 29.51], [0.94, 1.44, 30.0], [2.84, 4.77, 31.94], [2.79, 2.35, 32.37], [1.08, 1.48, 33.56], [0.97, 5.32, 33.61], [0.94, 8.39, 6.6], [0.94, 10.49, 7.27], [2.83, 11.51, 7.7], [2.83, 7.85, 8.25], [0.94, 10.48, 10.23], [0.94, 6.83, 10.69], [2.83, 7.55, 11.75], [2.83, 9.82, 11.84], [2.83, 6.8, 13.91], [2.83, 10.57, 13.99], [0.94, 9.82, 15.08], [0.94, 7.41, 15.56], [2.83, 10.71, 17.39], [2.83, 8.31, 17.88], [0.94, 7.56, 18.96], [0.94, 11.33, 19.05], [0.94, 8.31, 21.11], [0.94, 10.58, 21.2], [2.83, 11.33, 22.28], [2.83, 7.69, 22.77], [0.94, 10.43, 24.6], [0.94, 6.79, 25.09], [2.83, 7.55, 26.17], [2.83, 9.82, 26.26], [2.83, 6.8, 28.32], [2.83, 10.57, 28.41], [0.94, 9.85, 29.5], [0.94, 7.45, 29.94], [2.79, 10.83, 31.9], [2.79, 8.43, 32.38], [0.9, 7.47, 33.04], [0.87, 11.34, 33.49], [4.71, 2.34, 6.6], [4.71, 4.45, 7.27], [6.6, 5.47, 7.7], [6.6, 1.81, 8.25], [4.71, 4.44, 10.23], [4.71, 0.79, 10.69], [6.6, 1.51, 11.75], [6.6, 3.78, 11.84], [6.6, 0.76, 13.91], [6.6, 4.53, 13.99], [4.71, 3.77, 15.08], [4.71, 1.37, 15.56], [6.6, 4.67, 17.39], [6.6, 2.27, 17.88], [4.71, 1.52, 18.96], [4.71, 5.28, 19.05], [4.71, 2.26, 21.11], [4.71, 4.54, 21.2], [6.6, 5.29, 22.28], [6.6, 1.65, 22.77], [4.71, 4.39, 24.6], [4.71, 0.75, 25.09], [6.6, 1.51, 26.17], [6.6, 3.78, 26.26], [6.6, 0.76, 28.32], [6.6, 4.53, 28.41], [4.72, 3.81, 29.51], [4.71, 1.41, 29.91], [6.65, 4.72, 31.97], [6.76, 2.36, 32.61], [4.77, 1.45, 32.9], [4.75, 5.38, 33.56], [4.71, 8.39, 6.6], [4.71, 10.49, 7.27], [6.6, 11.51, 7.7], [6.6, 7.85, 8.25], [4.71, 10.48, 10.23], [4.71, 6.83, 10.69], [6.6, 7.55, 11.75], [6.6, 9.82, 11.84], [6.6, 6.8, 13.91], [6.6, 10.57, 13.99], [4.71, 9.82, 15.08], [4.71, 7.41, 15.56], [6.6, 10.71, 17.39], [6.6, 8.31, 17.88], [4.71, 7.56, 18.96], [4.71, 11.33, 19.05], [4.71, 8.31, 21.11], [4.71, 10.58, 21.2], [6.6, 11.33, 22.28], [6.6, 7.69, 22.77], [4.71, 10.43, 24.6], [4.71, 6.79, 25.09], [6.6, 7.55, 26.17], [6.6, 9.82, 26.26], [6.6, 6.8, 28.32], [6.6, 10.57, 28.41], [4.7, 9.84, 29.49], [4.72, 7.45, 29.96], [6.53, 10.85, 31.86], [6.55, 8.43, 32.37], [4.67, 7.52, 33.06], [4.68, 11.38, 33.55], [4.88, 9.25, 54.75], [0.13, 3.2, 54.75], [5.92, 7.16, 53.71], [6.62, 1.11, 53.71], [5.66, 4.58, 53.9], [6.89, 10.62, 53.9], [6.3, 5.77, 53.12], [6.25, 11.81, 53.12], [0.3, 5.53, 53.08], [4.71, 11.56, 53.08], [2.05, 11.79, 53.15], [2.96, 5.74, 53.16], [2.84, 9.0, 53.2], [2.17, 2.96, 53.2], [6.81, 11.73, 51.66], [5.73, 5.68, 51.67], [7.14, 8.8, 51.61], [5.41, 2.76, 51.61], [0.57, 2.83, 51.21], [4.43, 8.87, 51.21], [2.05, 2.83, 51.66], [2.96, 8.87, 51.66], [2.8, 4.05, 51.01], [2.2, 10.08, 51.01], [2.74, 1.51, 51.18], [2.27, 7.55, 51.19], [4.53, 11.38, 50.14], [0.48, 5.35, 50.14], [4.33, 6.54, 49.54], [0.68, 0.5, 49.54], [5.78, 4.19, 48.95], [6.77, 10.23, 48.95], [5.86, 1.7, 48.91], [6.69, 7.74, 48.91], [6.36, 2.98, 48.17], [6.18, 9.02, 48.17], [0.37, 3.05, 48.13], [4.64, 9.09, 48.13], [1.85, 9.13, 48.12], [3.16, 3.09, 48.12], [2.02, 6.1, 47.94], [2.99, 0.05, 47.94], [6.75, 9.0, 46.73], [5.79, 2.95, 46.73], [6.92, 5.96, 46.56], [5.62, 12.01, 46.56], [0.87, 12.05, 46.54], [4.14, 6.0, 46.54], [2.41, 0.03, 46.5], [2.59, 6.07, 46.5], [2.92, 1.31, 45.77], [2.09, 7.35, 45.76], [3.0, 10.91, 45.71], [2.01, 4.87, 45.72], [4.48, 8.54, 45.17], [0.53, 2.5, 45.16], [4.3, 3.65, 44.57], [0.71, 9.69, 44.57], [5.78, 1.29, 44.02], [6.77, 7.33, 44.02], [5.86, 10.88, 43.98], [6.69, 4.84, 43.97], [6.36, 0.07, 43.24], [6.18, 6.12, 43.24], [0.37, 0.14, 43.2], [4.64, 6.19, 43.2], [1.85, 6.22, 43.18], [3.16, 0.18, 43.18], [2.02, 3.19, 43.01], [2.99, 9.23, 43.01], [6.75, 6.09, 41.79], [5.79, 0.05, 41.79], [6.92, 3.05, 41.62], [5.62, 9.1, 41.63], [0.87, 9.14, 41.6], [4.14, 3.1, 41.6], [2.41, 9.21, 41.56], [2.59, 3.17, 41.57], [2.92, 10.49, 40.83], [2.09, 4.45, 40.83], [3.0, 8.0, 40.78], [2.01, 1.96, 40.78], [4.47, 5.64, 40.27], [0.54, 11.72, 40.23], [4.16, 0.72, 39.62], [0.81, 6.78, 39.64], [5.96, 10.57, 38.83], [6.66, 4.39, 39.02], [5.95, 8.04, 39.04], [6.54, 1.86, 39.02], [6.52, 9.25, 38.23], [6.05, 3.16, 38.29], [0.53, 9.26, 38.26], [4.51, 3.24, 38.3], [1.66, 3.37, 38.11], [3.38, 9.33, 38.11], [1.68, 0.62, 37.95], [3.2, 6.51, 38.12], [6.58, 3.09, 36.84], [6.02, 9.1, 36.78], [6.72, 0.19, 36.69], [5.74, 6.28, 36.76], [1.01, 6.4, 36.87], [3.96, 0.5, 36.85], [2.55, 6.3, 36.7], [2.44, 0.31, 36.62], [3.12, 7.45, 35.83], [1.9, 1.38, 35.58], [2.98, 4.91, 36.19], [2.13, 10.95, 36.2], [4.29, 2.81, 35.51], [0.86, 8.81, 35.53]], "largest_force_eV_per_A": 0.069}, "run_times": ["structure search with the learned potential PET-MAD and D3 (240 atoms): 1,144 s on 16 vCPUs (AMD EPYC).", "r²SCAN+rVV10 potentials and edges of a bulk crystal in our DFT code, 2 runs (16 to 28 atoms): 7 to 10 s each on 16 vCPUs (AMD EPYC).", "HSE06 band edges of a bulk crystal in our DFT code (16 atoms): 11 s on 16 vCPUs (AMD EPYC).", "HSE06 band edges of a bulk crystal in our DFT code (28 atoms): 10 s on 60 vCPUs (AMD EPYC).", "r²SCAN+rVV10 relaxation of a slab in our DFT code, 7 runs (112 to 240 atoms): 104 to 1,654 s each on 16 vCPUs (Intel Xeon).", "r²SCAN+rVV10 single point of a slab in our DFT code, 7 runs (112 to 240 atoms): 81 to 939 s each on 16 vCPUs (Intel Xeon)."]}